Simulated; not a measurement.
{"formula": "NiHf2S4", "space_group": "Cm", "property": "phonon spectrum", "method": {"name": "harmonic phonons by finite displacements in r²SCAN", "program": "The DFT code for the forces and phonopy 4.13 for the interpolation, with our own scripts for the force constants and sums", "known_error": "In our tests of r²SCAN on insulators without moments, the highest optical frequency at Γ, without any longitudinal shift, was typically 1.3% from the measured one (91 crystals) and the entropy at 298 K 1.2% (62), with nine in ten within about 6 and 4%, but one soft polar mode was 30% too low."}, "notes": ["The force constants are from frozen waves at 6 distinct wavevectors, on a superlattice that is at least 7 Å across.", "On a superlattice under 10 Å across the displacements may be off by 5% or more, since it has few of the long waves on which they rest.", "The sums over the modes are given whether or not the crystal survives to each temperature, and leave out anharmonicity and thermal expansion.", "An instability between the calculated wavevectors could be missed, as could a weak one to a uniform strain.", "The Debye temperature is that of a Debye spectrum with the same mean frequency, and can lie far from the usual one, which rests on the sound waves.", "The dispersion's lines are in the reciprocal axes of the conventional cell, and run from Γ up to the wave that doubles the primitive cell. A point with * is interpolated, which is least sure for the lowest branches, and can make a real mode imaginary. On a superlattice under 10 Å across, a low mode with * can be off by half or more, as one was in our test of HfVGe. Without the LO–TO splitting, its longitudinal modes may be too low at ζ = 0, and any interpolated point is less sure.", "Wavevectors q are in the reciprocal axes of the conventional cell.", "The values leave out spin–orbit coupling."], "caution": "Some of these results are doubtful; see the notes after them.", "values": {"has_imaginary_modes": false, "highest_frequency_cm-1": 414, "optical_frequencies_at_gamma_cm-1": [83, 92, 119, 127, 141, 185, 197, 218, 246, 250, 262, 285, 299, 309, 319, 350, 368, 382], "frequencies_at_zone_boundary_cm-1": {"q = (1, 0, 0)": [39, 40, 83, 89, 93, 118, 131, 148, 170, 201, 218, 245, 246, 274, 283, 301, 307, 326, 359, 368, 377], "q = (1, 0, 1/2)": [54, 63, 73, 76, 99, 114, 119, 159, 180, 198, 244, 252, 258, 264, 288, 299, 313, 326, 357, 368, 370], "q = (0, 0, 1/2)": [63, 69, 76, 79, 100, 118, 124, 160, 176, 203, 243, 248, 256, 270, 282, 298, 319, 326, 349, 369, 371], "q = (1/2, 1/2, 0)": [79, 84, 102, 111, 123, 128, 140, 163, 168, 242, 252, 254, 268, 277, 288, 299, 316, 336, 342, 363, 407], "q = (1/2, 1/2, 1/2)": [79, 83, 90, 96, 123, 130, 141, 163, 164, 231, 240, 253, 258, 273, 294, 306, 319, 330, 348, 352, 414]}, "dispersion_cm-1": {"(ζ, 0, 0)": {"ζ = 0": [0, 0, 0, 83, 92, 119, 127, 141, 185, 197, 218, 246, 250, 262, 285, 299, 309, 319, 350, 368, 382], "ζ = 1/4*": [15, 15, 31, 84, 92, 118, 128, 142, 183, 198, 218, 246, 250, 263, 285, 300, 308, 320, 351, 368, 382], "ζ = 1/2*": [27, 28, 58, 85, 93, 118, 129, 143, 179, 199, 218, 246, 248, 267, 285, 302, 306, 323, 353, 368, 380], "ζ = 3/4*": [36, 36, 77, 87, 93, 118, 131, 146, 173, 200, 218, 245, 247, 271, 284, 302, 306, 326, 357, 368, 378], "ζ = 1": [39, 40, 83, 89, 93, 118, 131, 148, 170, 201, 218, 245, 246, 274, 283, 301, 307, 326, 359, 368, 377]}, "(0, ζ, 0)": {"ζ = 0": [0, 0, 0, 83, 92, 119, 127, 141, 185, 197, 218, 246, 250, 262, 285, 299, 309, 319, 350, 368, 382], "ζ = 1/4*": [56, 61, 83, 99, 116, 126, 137, 150, 177, 227, 241, 247, 257, 271, 283, 295, 316, 318, 344, 374, 386], "ζ = 1/2*": [79, 83, 102, 112, 122, 128, 139, 163, 168, 242, 250, 256, 269, 277, 286, 300, 316, 336, 342, 364, 407], "ζ = 3/4*": [66, 82, 86, 94, 118, 127, 141, 151, 168, 228, 245, 248, 263, 276, 280, 295, 315, 322, 351, 370, 387], "ζ = 1": [39, 40, 83, 89, 93, 118, 131, 148, 170, 201, 218, 245, 246, 274, 283, 301, 307, 326, 359, 368, 377]}, "(0, 0, ζ)": {"ζ = 0": [0, 0, 0, 83, 92, 119, 127, 141, 185, 197, 218, 246, 250, 262, 285, 299, 309, 319, 350, 368, 382], "ζ = 1/8*": [19, 22, 36, 84, 91, 119, 129, 143, 184, 198, 224, 246, 250, 262, 284, 300, 310, 320, 350, 368, 381], "ζ = 1/4*": [37, 43, 67, 85, 88, 118, 129, 150, 181, 200, 239, 245, 249, 264, 282, 299, 313, 322, 350, 368, 379], "ζ = 3/8*": [54, 59, 82, 82, 91, 118, 126, 157, 178, 202, 243, 248, 253, 267, 282, 298, 317, 324, 349, 369, 374], "ζ = 1/2": [63, 69, 76, 79, 100, 118, 124, 160, 176, 203, 243, 248, 256, 270, 282, 298, 319, 326, 349, 369, 371]}}, "density_of_states": {"bin_width_cm-1": 25, "percent_of_modes": [0, 1, 5, 13, 7, 9, 7, 2, 2, 10, 11, 9, 9, 5, 7, 3, 2]}, "mean_frequency_cm-1": 218, "mean_frequency_by_element_cm-1": {"Ni": 167, "Hf": 115, "S": 283}, "debye_temperature_of_the_mean_frequency_K": 419, "widest_gap_cm-1": 12, "branch_groups": [{"branches": 9, "range_cm-1": [0, 185], "kinetic_energy_percent": {"Hf": 60, "Ni": 30, "S": 10}}, {"branches": 12, "range_cm-1": [197, 414], "kinetic_energy_percent": {"S": 92}}], "zero_point_energy_meV_per_atom": 40.6, "vibrational_free_energy_meV_per_atom": {"50 K": 40, "100 K": 37, "200 K": 22, "298 K": -3, "600 K": -120, "1000 K": -335}, "vibrational_entropy_J_per_K_mol_atoms": {"50 K": 2.6, "100 K": 8.6, "200 K": 20.0, "298 K": 28.5, "600 K": 45.0, "1000 K": 57.5}, "isochoric_heat_capacity_J_per_K_mol_atoms": {"50 K": 5.3, "100 K": 12.5, "200 K": 19.9, "298 K": 22.4, "600 K": 24.3, "1000 K": 24.7}, "isochoric_specific_heat_at_298_K_J_per_g_K": 0.288, "mean_on_site_force_constant_N_per_m": {"Ni": 113, "Hf": 177, "S": 161}, "rms_displacement_along_one_axis_at_298_K_Å": {"Ni": 0.087, "Hf": 0.076, "S": 0.077}, "rms_displacement_along_one_axis_at_0_K_Å": {"Ni": 0.045, "Hf": 0.032, "S": 0.046}, "rms_displacement_by_axis_at_298_K_Å": {"Ni": {"a": 0.084, "b": 0.085, "c": 0.092}, "Hf": {"a": 0.08, "b": 0.072, "c": 0.072}, "S": {"a": 0.076, "b": 0.077, "c": 0.077}}}, "structure": {"cell": {"a": 13.202, "b": 3.657, "c": 6.251, "beta": 118.33}, "sites": [["Ni", "2a", 0, 0, 0], ["Hf", "2a", 0.1776, 0, 0.5025], ["Hf", "2a", 0.6718, 0, 0.0093], ["S", "2a", 0.0508, 0, 0.7089], ["S", "2a", 0.3012, 0, 0.2972], ["S", "2a", 0.5464, 0, 0.2173], ["S", "2a", 0.8017, 0, 0.798]], "relaxed_in": "r²SCAN", "starting_structure": "a guess, made by putting other elements into another crystal's structure, and relaxing or resizing it with learned potentials"}, "ground_state": {"method": "r²SCAN", "program": "dft", "energy_above_hull_meV_per_atom": 13, "magnetic_order": "none"}, "notes_on_the_results": {"notes": ["With so small a gap the electrons are smeared by 0.15 eV, as a metal's are, which can put some of them across it.", "The band gap in r²SCAN is too small for Born charges, so the LO–TO splitting is left out near Γ, and the top of each band of modes may be too low. So may the highest frequency, and any gap between the bands may be too wide or not be real.", "The zone's boundary is listed only where a wave doubles the cell. The softest mode there has 72% of its kinetic energy on Hf and 20% on S, and moves the atoms mostly along c.", "The remaining notes are on the crystal's structure and ground state.", "In r²SCAN, a gap as narrow as this crystal's is often half the real one, or less."]}, "run_times": {"this_property": ["r²SCAN single point, 113 runs: from 16 s (7 atoms, 768 k-points) to 69 s (14 atoms, 384 k-points) on 16 vCPUs (AMD EPYC), summing to 79 min.", "phonopy, phonon spectrum and thermal properties from given force constants (7 atoms): 2 s on 4 vCPUs (AMD EPYC).", "phonopy, phonon density of states from given force constants (7 atoms): 2 s on 4 vCPUs (AMD EPYC).", "phonopy, phonon dispersion from given force constants (7 atoms): 2 s on 4 vCPUs (AMD EPYC).", "Together these used 21 vCPU-hours."]}}